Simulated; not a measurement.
{"series": "Selective deposition: each precursor on a layer of SiMe₃(NHSiMe₃) [hexamethyldisilazane] on bare Ru(0001)", "what_changes": "the precursor", "about": "These values are gathered from the members' own records, and the series may have further members that aren't given here. A pair of members is compared in the methods that have both. The methods disagree on it if two put it in opposite orders, each by more than any stated margin, and it's otherwise too close to tell if one is within that margin. Signs are counted likewise. A percentage is null where the mean size is within the margin. Agreement between methods doesn't show that they're right.", "quantities": [{"quantity": "the whole precursor's adsorption energy on the full layer, in eV", "methods_and_checks": ["Plane-wave PAW DFT on slabs in the DFT code. Learned potentials proposed the structures, r²SCAN+rVV10 converged them, and any other method is a single point on those. Energies have no zero-point terms. Each member has the fastest of its searched reactions, by transition-state theory at 250 °C and 10 Pa, so the sort can change along the series. A product can fall back until its by-product leaves, or until a further step uses it up, which is assumed to take a second. An H atom that splits off an arriving molecule on a metal is assumed not to return. The layer is one packing in a small periodic cell, on an ideal slab, and a missing molecule repeats in every cell. A real layer has a range of gaps, and boundaries and dirt, and can spread aside to make room. A co-reactant can also change it, as by hydrolysing a silane's remaining ligands. So these numbers don't say whether a real film grows. No barrier in a layer has been checked against a measurement. Forty cases on layers were searched again, from another seed and with twice the effort. In r²SCAN+rVV10, 76 bound states moved by 0.06 eV on average (5% of the binding), and three were lower by 0.2 to 0.9 eV. 126 reactions' tops moved by 0.15 eV (13% of their mean distance from the gas's level): 12 were lower by 0.2 to 1.3 eV, and 14 higher by 0.2 to 1.0. So the fastest rate at 250 °C moved over a hundredfold on 17 of 75 faces. Both searches share their potentials and their rules for sites, and can miss the same path. These are calculated steps on ideal slabs, and no forecast of whether or where a film grows, even where the methods agree. A rule that we built on such steps called 22 of 50 published cases of selective deposition rightly (44%), where always saying “no selectivity” gets 25."], "members": [{"member": "Hf(NMe₂)₄ [tetrakis(dimethylamido)hafnium]", "r²SCAN+rVV10": -0.7, "rev-vdW-DF2": -0.53, "optB88-vdW": -0.83}, {"member": "Ru(EtCp)₂ [bis(ethylcyclopentadienyl)ruthenium]", "r²SCAN+rVV10": -0.71, "rev-vdW-DF2": -0.63, "optB88-vdW": -0.92}], "agreement": {"margin": 0.1, "all methods": {"on_each_member's_sign": {"agree": 2, "disagree": 0}, "on_each_pair's_order": {"agree": 0, "disagree": 0, "too_close_to_tell": 1}}, "rev-vdW-DF2 against r²SCAN+rVV10": {"on_each_member's_sign": {"agree": 2, "disagree": 0}, "on_each_pair's_order": {"agree": 0, "disagree": 0, "too_close_to_tell": 1}, "mean_difference": 0.125, "mean_absolute_difference_as_percent_of_the_mean_size": 17.7, "mean_absolute_difference_in_changes_between_members_as_percent_of_their_mean_size": null}, "optB88-vdW against r²SCAN+rVV10": {"on_each_member's_sign": {"agree": 2, "disagree": 0}, "on_each_pair's_order": {"agree": 0, "disagree": 0, "too_close_to_tell": 1}, "mean_difference": -0.17, "mean_absolute_difference_as_percent_of_the_mean_size": 24.1, "mean_absolute_difference_in_changes_between_members_as_percent_of_their_mean_size": null}}}]}